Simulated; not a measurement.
{"formula": "Ga4Te3", "space_group": "Pnnm", "property": "band gap", "method": {"name": "HSE06, without phonons or spin–orbit coupling, but for the values that name the coupling", "program": "dft", "known_error": "In our tests on 27 semiconductors to which it gave under 1 eV, HSE06 missed the measured gap by 0.2 eV on average."}, "notes": ["The change that spin–orbit coupling makes to the gap is from HSE06 made self-consistent with it."], "caution": "The crystal's structure or ground state is in some doubt; see the notes after the results.", "structure": {"cell": {"a": 11.949, "b": 14.713, "c": 4.203}, "sites": [["Ga", "4g", 0.0338, 0.1909, 0], ["Ga", "4g", 0.112, 0.4331, 0], ["Ga", "4g", 0.1454, 0.0508, 0], ["Ga", "4g", 0.1428, 0.7193, 0], ["Te", "4g", 0.3564, 0.4383, 0], ["Te", "4g", 0.3623, 0.1027, 0], ["Te", "4g", 0.3535, 0.7794, 0]], "relaxed_in": "r²SCAN+rVV10", "starting_structure": "a guess, made by putting other elements into another crystal's structure, and relaxing or resizing it with learned potentials"}, "values": {"band_gap_eV": 0.6, "gap_type": "direct", "valence_top_at": "Γ", "conduction_bottom_at": "Γ", "least_direct_gap_eV": 0.6, "band_gap_with_spin_orbit_eV": 0.55, "least_direct_gap_with_spin_orbit_eV": 0.55}, "ground_state": {"method": "r²SCAN+rVV10", "program": "dft", "energy_above_hull_meV_per_atom": 85, "band_gap_eV": 0.4, "band_gap_with_spin_orbit_eV": 0.37, "magnetic_order": "none"}, "notes_on_the_results": {"notes": ["The coupling changes the ground state's gap by at most a third, and on average narrows its direct gaps by under a third of the least one, so the bands are taken not to be inverted by it.", "The remaining notes are on the crystal's structure and ground state.", "The ground state's band edges weren't searched for again with spin–orbit coupling, so its gap with that may be too wide."]}, "run_times": {"this_property": ["HSE06 single point with band energies, 2 runs (28 atoms): 42 s (12 k-points, bands at 5 k-points) and 57 s (24 k-points, bands at 4 k-points) on 32 vCPUs (AMD EPYC).", "HSE06+SOC single point (28 atoms, 24 k-points): 6.0 min on 32 vCPUs (AMD EPYC).", "HSE06+SOC single point with band energies (28 atoms, 24 k-points, bands at 1 k-point): 6.5 min on 32 vCPUs (AMD EPYC).", "Together these used 7.6 vCPU-hours."]}}